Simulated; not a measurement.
{"property": "how strain changes a point defect's energies", "host": "wurtzite GaN", "formula": "GaN", "defect": "S on a site of N paired with an interstitial N", "symbol": "S_N–N_i", "method": "Plane-wave PAW DFT, in a supercell of 300 sites with one k-point at Γ, Gaussian smearing of 0.01 eV and no symmetry, at 0 K and without vibrations, dispersion or spin–orbit coupling. Each charge starts from its own lowest site, structure and spin, which a search of many sites, rebonded shapes and random moves had found in r²SCAN and HSE06, without strain and with an older build. At the charges 0 and +1 the start is instead a lower state that another HSE06 run had found. HSE06 relaxed the atoms to 0.005 eV/Å without strain, and to 0.01 at each strain of the series. DD-r²SCAN and r²SCAN each moved the atoms again, without strain. Each method has its own lattice and elastic constants, and its cutoff's middle is 510 eV in HSE06, 570 eV in DD-r²SCAN and 570 eV in r²SCAN. DD-r²SCAN is a dielectric-dependent global hybrid on r²SCAN, whose 18.4% of exact exchange is the inverse of r²SCAN's optical permittivity. G₀W₀ gives only the slope of the host's gap, on r²SCAN's orbitals and lattice and among 6×6×2 k-points, and warned that its gap or screening isn't converged. Each relaxed cell was searched for lower electronic states, with an open shell's net spin held. A strained one starts from the unstrained structure and magnetic order, so another form may come lower under strain. Dipoles come from the stress less the perfect supercell's, averaged over the defect's own symmetry. Charged formation energies have Kumagai and Oba's correction, with r²SCAN's static permittivity and its slope in the strain. Their dipoles take the band edge's own slope, in place of the program's estimated offset.", "known_error": "Against measurements, and as a share of their mean size, HSE06 missed the volumes of 12 dopants in Si, Ge, GaAs and diamond by 20% on average, the pressure shifts of 16 levels in Si, Ge, GaAs and InP by 19%, and the traceless dipoles of 6 defects in Si and diamond by 26%, with every clear sign right. Most of those levels' shifts are largely the band's own. No other host was checked, and so no oxide or nitride.", "definitions": "Strain and stress are positive in tension. The conventional cell's a lies along x and its b in the plane of x and y, and tensors are listed as xx, yy, zz, yz, xz and xy. The elastic dipole is minus the formation energy's slope in the strain, with the atoms' chemical potentials fixed. The relaxation volume is that energy's slope in the pressure, where 1 Å³ is 6.24 meV/GPa. It's the crystal's change of volume at a fixed number of sites. An atom's listed neighbours are only its nearest, and may leave out bonds that are over about a tenth longer. A charged defect's values depend on where its electrons go, and have the Fermi level tied to the valence band's top unless they name the conduction band. Where a strain splits either edge, dipoles and slopes take its mean, while the series takes the highest valence state and the lowest conduction one. Under biaxial strain the crystal is a film on the named plane with a free face, and under uniaxial stress a bar along the named direction with free sides, both by linear elasticity. Slopes are for the printed orientation under each equivalent plane or direction. The series takes at each sign the one that lowers the energy most, as if the defect could turn. Each charge is oriented and turned by itself, so the difference of two charges' printed slopes needn't be a level's. The values hold only for the printed form and its copies under the host's symmetry. Any form on an unlike site or along an unlike bond (basal instead of along c, or the reverse) wasn't strained, though it can lie close in energy and have slopes of the other sign.", "notes": ["At the charge +1 the two parts aren't bonded to each other, but lie on opposite sides of one Ga.", "At the charge 0 the two parts aren't bonded to each other, but lie on opposite sides of one Ga.", "By the search and further runs it can also take the charge +2, at which it wasn't strained."], "host_crystal": {"space_group": "P6_3mc", "a_b_c_Å": {"HSE06": [3.185, 3.185, 5.178], "DD-r²SCAN": [3.171, 3.171, 5.157], "r²SCAN": [3.184, 3.184, 5.184]}, "volume_per_atom_Å3": {"HSE06": 11.37, "DD-r²SCAN": 11.23, "r²SCAN": 11.38}, "bulk_modulus_GPa": {"HSE06": 199, "DD-r²SCAN": 209, "r²SCAN": 196}, "elastic_constants_in_HSE06_GPa": {"C11": 368, "C12": 134, "C13": 96, "C33": 402, "C44": 101, "C66": 117}, "band_gap_eV": {"HSE06": 3.22, "DD-r²SCAN": 3.81, "r²SCAN": 2.37}, "gap_under_pressure_meV_per_GPa": {"HSE06": 38.6, "DD-r²SCAN": 37.6, "r²SCAN": 35.7, "G₀W₀": 46.2}, "dipole_to_add_per_unit_charge_for_the_conduction_band_in_HSE06_eV": [5.9, 5.9, 11.2, 0.0, 0.0, 0.0]}, "states": [{"charge": 1, "net_spin_μB": 1, "structure_in_HSE06": {"point_group_within_0.04_Å": "m", "in_words": "One S has 3 Ga at 2.25 Å and 1 Ga at 2.42 Å, and lies on a site of N, which in the perfect crystal has 4 neighbours at a mean 1.95 Å. One N has 1 N at 1.34 Å and 2 Ga at 1.89 to 1.91 Å, and lies 0.63 Å from a site of N, which in the perfect crystal has 4 neighbours at a mean 1.95 Å. One N has 1 N at 1.34 Å and 3 Ga at 1.94 to 2.05 Å, and lies 0.74 Å from a site of N, which in the perfect crystal has 4 neighbours at a mean 1.95 Å. The host's other largest moves are Ga by 0.61 Å, Ga by 0.37 Å, Ga by 0.31 Å and Ga by 0.31 Å. The largest moments, in μB, are 0.54 on N and 0.20 on N.", "nearest_atoms_Å": ["N -0.43 0.25 -2.10", "N 0.40 -0.23 -1.17", "S 0.03 -0.02 3.26", "Ga -1.88 1.08 -1.19", "Ga -0.03 0.02 -3.94", "Ga 1.92 0.97 -1.07", "Ga 0.12 -2.15 -1.07", "Ga 0.05 -0.03 0.84", "Ga 1.84 1.02 4.12", "Ga -1.77 1.02 4.12", "Ga 0.04 -2.10 4.12"]}, "Bader_charges_and_volumes_in_HSE06": "S -1.06 e and 21.0 Å³; N -0.80 e and 10.8 Å³; N -1.05 e and 10.5 Å³; the perfect host's Ga +1.69 e and 9.1 Å³; the perfect host's N -1.69 e and 13.7 Å³", "elastic_dipole_eV": {"HSE06": [35.3, 30.4, 26.1, -1.6, 2.7, -4.2], "DD-r²SCAN": [36.5, 31.5, 27.1, -1.6, 2.8, -4.3], "r²SCAN": [35.4, 30.5, 25.8, -1.5, 2.6, -4.2]}, "relaxation_volume_Å3": {"HSE06": 24.6, "DD-r²SCAN": 24.3, "r²SCAN": 24.9}, "relaxation_volume_with_the_Fermi_level_at_the_conduction_band_Å3": {"HSE06": 30.8, "DD-r²SCAN": 30.3, "r²SCAN": 30.6}, "slopes_of_the_formation_energy": {"meV_per_%_of_biaxial_strain": {"(0 0 1)": {"HSE06": -532, "DD-r²SCAN": -548, "r²SCAN": -537}}, "meV_per_%_of_strain_under_uniaxial_stress": {"[1 0 0], [0 1 0]": {"HSE06": -213, "DD-r²SCAN": -218, "r²SCAN": -214}, "[1 1 0]": {"HSE06": -116, "DD-r²SCAN": -118, "r²SCAN": -116}}}}, {"charge": 0, "net_spin_μB": 0, "structure_in_HSE06": {"point_group_within_0.1_Å": "m", "in_words": "One S has 3 Ga at 2.25 Å and 1 Ga at 2.46 Å, and lies 0.16 Å from a site of N, which in the perfect crystal has 4 neighbours at a mean 1.95 Å. One N has 1 N at 1.43 Å and 2 Ga at 1.82 Å, and lies 0.68 Å from a site of N, which in the perfect crystal has 4 neighbours at a mean 1.95 Å. One N has 1 N at 1.43 Å and 3 Ga at 1.87 to 2.00 Å, and lies 0.77 Å from a site of N, which in the perfect crystal has 4 neighbours at a mean 1.95 Å. The host's other largest moves are Ga by 0.67 Å and Ga by 0.33 Å.", "nearest_atoms_Å": ["N -0.47 0.27 -2.12", "N 0.44 -0.25 -1.15", "S 0.03 -0.01 3.27", "Ga -0.05 0.03 -3.88", "Ga -1.84 1.06 -1.22", "Ga 1.87 0.95 -1.07", "Ga 0.12 -2.09 -1.07", "Ga 0.06 -0.03 0.81", "Ga 1.83 1.02 4.13", "Ga -1.77 1.02 4.13", "Ga 0.03 -2.09 4.13"]}, "Bader_charges_and_volumes_in_HSE06": "S -1.06 e and 21.0 Å³; N -1.15 e and 11.6 Å³; N -1.19 e and 10.4 Å³", "elastic_dipole_eV": {"HSE06": [34.6, 28.5, 28.4, -1.4, 2.5, -5.3], "DD-r²SCAN": [35.8, 29.6, 29.5, -1.4, 2.5, -5.4], "r²SCAN": [34.4, 28.3, 28.0, -1.4, 2.4, -5.3]}, "relaxation_volume_Å3": {"HSE06": 24.6, "DD-r²SCAN": 24.2, "r²SCAN": 24.7}, "slopes_of_the_formation_energy": {"meV_per_%_of_biaxial_strain": {"(0 0 1)": {"HSE06": -495, "DD-r²SCAN": -510, "r²SCAN": -495}}, "meV_per_%_of_strain_under_uniaxial_stress": {"[1 0 0], [0 1 0]": {"HSE06": -208, "DD-r²SCAN": -213, "r²SCAN": -208}, "[1 1 0]": {"HSE06": -87, "DD-r²SCAN": -89, "r²SCAN": -87}}}}], "levels": [{"transition": "(+1/0)", "above_the_valence_band_eV": {"HSE06": 2.16, "DD-r²SCAN": 2.43, "r²SCAN": 1.62}, "growth_of_its_distance_from_the_valence_band_meV_per_GPa": {"HSE06": -1, "DD-r²SCAN": 0, "r²SCAN": -1}, "growth_of_its_distance_from_the_conduction_band_meV_per_GPa": {"HSE06": 39, "DD-r²SCAN": 38, "r²SCAN": 37}}], "agreement_of_the_methods": "Each of the defect's volumes and slopes has 3 methods. Of the 10 that aren't close to zero, they agree on every sign, and their range is a median 2% of the largest size.", "series_in_HSE06": {"hydrostatic_pressure": {"volume_change_%": [-1.5, 0.0, 1.5], "pressure_GPa": [3.09, 0.0, -2.88], "band_gap_eV": [3.341, 3.225, 3.11], "charge_+1": {"change_in_formation_energy_meV": [466, 0, -450], "the_same_at_the_conduction_band_meV": [582, 0, -565], "mean_distance_from_S_to_its_4_nearest_Ga_Å": [2.283, 2.295, 2.308], "mean_distance_from_N_to_its_1_nearest_N_Å": [1.335, 1.337, 1.34]}, "charge_0": {"change_in_formation_energy_meV": [464, 0, -450], "mean_distance_from_S_to_its_4_nearest_Ga_Å": [2.289, 2.302, 2.315], "mean_distance_from_N_to_its_1_nearest_N_Å": [1.424, 1.427, 1.431]}, "(+1/0)_above_the_valence_band_eV": [2.161, 2.162, 2.162]}, "biaxial_strain_on_(0 0 1)": {"strain_%": [-2.0, -1.0, 0.0, 1.0, 2.0], "stress_GPa": [-9.77, -4.71, 0.0, 4.37, 8.4], "volume_change_per_unit_strain": 1.52, "band_gap_eV": [3.321, 3.282, 3.225, 3.094, 2.944], "rise_of_the_valence_top_beyond_its_mean_slope_meV": [15, 4, 0, 62, 137], "charge_+1": {"change_in_formation_energy_meV": [1090, 538, 0, -465, -908], "the_same_at_the_conduction_band_meV": [1186, 595, 0, -596, -1188], "mean_distance_from_S_to_its_4_nearest_Ga_Å": [2.276, 2.286, 2.295, 2.305, 2.315], "mean_distance_from_N_to_its_1_nearest_N_Å": [1.336, 1.337, 1.337, 1.338, 1.339]}, "charge_0": {"change_in_formation_energy_meV": [999, 498, 0, -491, -974], "mean_distance_from_S_to_its_4_nearest_Ga_Å": [2.285, 2.293, 2.302, 2.312, 2.321], "mean_distance_from_N_to_its_1_nearest_N_Å": [1.425, 1.426, 1.427, 1.429, 1.43]}, "(+1/0)_above_the_valence_band_eV": [2.071, 2.121, 2.162, 2.136, 2.096]}, "uniaxial_stress_along_[1 0 0]_unless_another_is_named": {"strain_%": [-1.0, 0.0, 1.0], "stress_GPa": [-3.15, 0.0, 3.02], "volume_change_per_unit_strain": 0.52, "band_gap_eV": [3.206, 3.225, 3.166], "rise_of_the_valence_top_beyond_its_mean_slope_meV": [39, 0, 36], "charge_+1": {"direction": ["[1 1 0]", null, "[1 0 0]"], "change_in_formation_energy_meV": [152, 0, -181], "the_same_at_the_conduction_band_meV": [133, 0, -240], "mean_distance_from_S_to_its_4_nearest_Ga_Å": [2.292, 2.295, 2.299], "mean_distance_from_N_to_its_1_nearest_N_Å": [1.336, 1.337, 1.337]}, "charge_0": {"direction": ["[1 1 0]", null, "[1 0 0]"], "change_in_formation_energy_meV": [85, 0, -210], "mean_distance_from_S_to_its_4_nearest_Ga_Å": [2.3, 2.302, 2.306], "mean_distance_from_N_to_its_1_nearest_N_Å": [1.425, 1.427, 1.427]}, "(+1/0)_above_the_valence_band_eV": [2.095, 2.162, 2.133]}}, "run_times": ["HSE06 relaxation and search for lower states of the perfect supercell, in the DFT code (300 atoms): 44 s on one H100.", "HSE06 relaxation and search for lower states, in the DFT code, 2 runs (301 atoms): 48 to 53 s each on one H100.", "HSE06 relaxations and searches for lower states under strain of the perfect supercell, in the DFT code, 4 runs (300 atoms): 83 to 145 s each on one H200.", "HSE06 relaxations and searches for lower states under strain, in the DFT code, 2 runs (301 atoms): 338 to 346 s each on one H100.", "DD-r²SCAN relaxation and search for lower states of the perfect supercell, in the DFT code (300 atoms): 58 s on one H200.", "DD-r²SCAN relaxation and search for lower states, in the DFT code, 2 runs (301 atoms): 67 to 74 s each on one H100.", "r²SCAN relaxation and search for lower states of the perfect supercell, in the DFT code (300 atoms): 103 s on 32 vCPUs (AMD EPYC).", "r²SCAN relaxation and search for lower states, in the DFT code, 2 runs (301 atoms): 199 to 403 s each on 32 vCPUs (AMD EPYC 9755)."]}